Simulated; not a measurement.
{"reaction": "Co(CO)2(NO) + N2O → CoO(CO)2(NO) + N2", "what": "Oxidation in the gas: N2O gives its O to the metal.", "about": "One reaction of two uncharged molecules in the gas. The first is a precursor for atomic layer or chemical vapour deposition, a fragment of one or the product of its earlier exchanges, and the other a co-reactant, etchant, by-product or radical that it may meet. Such reactions run where doses overlap, and are only analogues of those on a surface. The reaction was listed by rule, so the same pair may react faster in another way, and its molecules may never have been made. Each is taken as a monomer, though some, such as BH3 and many of Al's, dimerise. Formulas show which atoms are joined, and no multiple bonds.", "method": {"program": "PySCF 2.15.1, in Gaussian basis sets with density fitting. Elements beyond Kr have scalar-relativistic core potentials, and lighter ones no relativity.", "search": "The learned potential OrbMol-v2 searched each molecule's shapes, conformers and spins. It sought the path from random guesses with the bonds half made, and by drawing the free molecules together, and followed each saddle down on both sides. Isomers of one complex are taken to interconvert freely.", "structures": "The lowest few forms of each molecule and the lowest path's saddles were relaxed in ωB97X-D3(BJ), in def2-TZVP with def2-SVP on C and H. So were that path's intermediates, and the reactants' complex and the deepest one where the potential binds them by over 34 kJ/mol, in one whole spin. That functional also gave the harmonic vibrations (by finite differences), the dipoles, the Mayer bond orders and the Hirshfeld charges, whose free atoms are spherical, spin-restricted Hartree–Fock ones.", "energies": "Single points on those structures in def2-TZVPD, with no counterpoise correction. ωB97M-V is the main method, and each molecule has the spin that is lowest in it. Open shells are unrestricted, and so is a singlet saddle, pair's complex or molecule with a partly filled d shell, where ωB97X-D3(BJ) finds that lower. Those states were tested for stability only in that functional, from which the others start. The d⁰ molecules of Cr, Ru and Os were tested too, unless a doubt says otherwise, but are taken as open shells only where all four functionals prefer that by 8 kJ/mol or more, since exact exchange favours it. Other singlet molecules are restricted and untested. r²SCAN has no exact exchange, and usually puts barriers too low. Spin–orbit coupling is left out, but for the levels of free O, OH and halogen atoms, which are from separate first-order PBE0 runs in our DFT code.", "thermal_terms": "Ideal gases at 1 bar, of rigid rotors with unscaled harmonic vibrations, each in one conformer. The entropy of modes under about 100 cm⁻¹ is damped by Grimme's formula. All the methods share these terms.", "rates": "Transition-state theory from the free reactants over each saddle, with Eckart's tunnelling. That is in series with their meeting, as hard spheres 5 Å across, and with the products' parting, by detailed balance with such a meeting (or for a single product, with its falling apart at kT/h). They're forward rates, in the limit of high pressure, with any complex in a steady state. An error of 10 kJ/mol changes one eightfold at 300 °C. The shared entropies' error can be tenfold too, and isn't in the spread."}, "known_errors": ["Against measurements on small molecules, ωB97M-V missed three of our five marks. Its reaction enthalpies are off by 7 kJ/mol on average (8%) in 27 cases with no transition metal, which passed, and by 20 (24%) in 14 with one, which missed. Its 16 rates of abstraction are off threefold on average, which passed. Its 12 other rates are off twentyfold, and their changes between like cases by 106%, which missed. The worst are its only two of transition metals: Ti(NMe2)4 with NH3 is ten million times too slow, for no known reason, and Fe(CO)4 with H2, which changes spin, 20,000 times too fast. Its 20 activation energies are off by 7 kJ/mol (42%), which missed. In that order CCSD(T), which lacks that Ti case, is off by 6%, 16%, elevenfold, eightfold and 21%. Four more cases have no calculated rate. Nearly all the rates are of silanes and germanes, and none is of Mo, W, Ru, Rh or Ir, nor of an exchange between centres, a silylation, an addition to an oxo or a transfer of O.", "In 47 random cases with a rate, most of them small, a separate search from other random starts gave one over ten times higher in 1 (2%), by 300,000 times, and over ten times lower in 2.", "DFT refines only the potential's lowest saddle for a stage, unless that fails. "], "molecules": {"Co(CO)2(NO)": {"spin": "singlet", "charges_e": ["Co +0.10"], "dipole_D": 2.13, "symmetry_number": 1}, "N2O": {"spin": "singlet", "reacting_bonds": ["N–O 1.18 Å, order 1.74"], "charges_e": ["N +0.22"], "dipole_D": 0.16, "symmetry_number": 1}, "CoO(CO)2(NO)": {"spin": "triplet", "reacting_bonds": ["Co–O 1.67 Å, order 1.61"], "charges_e": ["Co +0.15"], "dipole_D": 3.62, "symmetry_number": 1}, "N2": {"spin": "singlet", "dipole_D": 0.0, "symmetry_number": 2}}, "reaction_enthalpy_at_298_K_kJ_mol": {"ωB97M-V": -100.0, "PW6B95-D3(BJ)": -81.8, "PBE0-D3(BJ)": -63.0, "r²SCAN-D4": -77.3, "range": "37.0 kJ/mol, 46% of their mean size", "signs": "agree"}, "of_which_zero_point_kJ_mol": -11.2, "reaction_entropy_at_298_K_J_mol_K": 19.7, "ωB97M-V_reaction_free_energy_at_1_bar_kJ_mol": {"100 °C": -107.1, "200 °C": -109.0, "300 °C": -110.9, "400 °C": -112.9}, "paths": [{"whole_spin": "singlet", "tries": 648, "path": "The lowest that one search found, which DFT didn't confirm whole, so it has no rate. A lower one may exist.", "another_search": "Those tries were in two searches, of which the other gave a path that DFT didn't confirm whole.", "stages": [{"no_saddle_in_DFT": "The potential has one between the reactants' complex and an intermediate in which the incoming O or N is bound to a CO's carbon. DFT converged one from it, but its descents didn't reach those minima.", "electronic_energy_of_the_potentials_saddle_over_the_free_reactants_kJ_mol": {"ωB97M-V": 177.9, "PW6B95-D3(BJ)": 179.6, "PBE0-D3(BJ)": 182.7, "r²SCAN-D4": 137.2, "range": "45.5 kJ/mol, 27% of their mean size", "signs": "agree"}}, {"no_way_in": "The potential has a fall into an intermediate in which the incoming O or N is bound to a CO's carbon, but in ωB97X-D3(BJ) that starts 154 kJ/mol below the free products in their lowest states, so it says nothing of their barrier."}], "lowest_complexes_found": [{"what": "the reactants' complex", "enthalpy_over_the_free_reactants_at_298_K_kJ_mol": {"ωB97M-V": -39.4, "PW6B95-D3(BJ)": -41.7, "PBE0-D3(BJ)": -47.5, "r²SCAN-D4": -65.5, "range": "26.1 kJ/mol, 54% of their mean size", "signs": "agree"}, "entropy_at_298_K_J_mol_K": -143.4, "parting": ["N–O 1.18 Å, order 1.86"], "forming": ["Co–O 4.34 Å, order 0.00"], "other_bonds_between_the_two": ["Co–N 2.06 Å, order 0.26"], "charge_on_the_first_reactants_atoms_e": -0.12, "spin_on_them": 0.0}]}, {"whole_spin": "triplet", "tries": 632, "path": "The lowest found. A lower one may exist.", "stages": [{"saddle_between": "the reactants' complex and an intermediate with both the old and the new bonds, by descents in DFT", "imaginary_mode_cm-1": "267i", "enthalpy_over_the_free_reactants_at_298_K_kJ_mol": {"ωB97M-V": 102.8, "PW6B95-D3(BJ)": 114.8, "PBE0-D3(BJ)": 117.8, "r²SCAN-D4": 118.9, "range": "16.1 kJ/mol, 14% of their mean size", "signs": "agree"}, "of_which_zero_point_kJ_mol": -8.1, "entropy_at_298_K_J_mol_K": -126.8, "parting": ["N–O 1.34 Å, order 1.07"], "forming": ["Co–O 1.99 Å, order 0.53"], "charge_on_the_first_reactants_atoms_e": 0.41, "spin_on_them": 1.11, "structure_Å": "Co 0.00 0.00 0.00; C 1.16 1.05 -1.13; O 1.90 1.55 -1.82; C 1.04 -0.06 1.59; O 1.68 -0.19 2.51; N -1.71 -0.40 0.47; O -2.51 -0.90 1.12; N -1.36 -2.17 -1.47; N -0.23 -2.42 -1.33; O 0.72 -1.71 -0.72"}, {"no_saddle_in_DFT": "The potential has one between an intermediate with both the old and the new bonds and the products' complex. DFT converged no saddle from it.", "electronic_energy_of_the_potentials_saddle_over_the_free_reactants_kJ_mol": {"ωB97M-V": 88.0, "PW6B95-D3(BJ)": 106.2, "PBE0-D3(BJ)": 108.0, "r²SCAN-D4": 100.2, "range": "20.0 kJ/mol, 20% of their mean size", "signs": "agree"}}]}], "rates": {"whole_spin": "triplet", "°C": [100, 200, 300, 400], "log10_rate_constant_cm3_per_molecule_and_s": {"ωB97M-V": [-27.5, -24.3, -22.2, -20.7], "PW6B95-D3(BJ)": [-29.2, -25.6, -23.3, -21.6], "PBE0-D3(BJ)": [-29.6, -26.0, -23.6, -21.8], "r²SCAN-D4": [-29.7, -26.1, -23.7, -21.9], "range": [2.2, 1.8, 1.5, 1.2]}, "ωB97M-V_log10_chance_per_collision": [-18.1, -14.9, -12.9, -11.4], "ωB97M-V_limited_at_300_°C_by": "a saddle", "ωB97M-V_tunnelling_factor_at_the_highest_saddle": [1.0, 1.0, 1.0, 1.0]}, "doubts": ["N2O's saddles are easily missed. In 49 such reactions of carbonyls, half as many tries again raised three rates (6%) by two to six powers of ten, so a far faster path may exist.", "Some of these results are doubtful; see the notes after them."], "notes_on_the_results": {"doubts": ["Co(CO)2(NO) mixes spins (⟨S²⟩ is 1.15 in ωB97M-V, for 0), so one determinant describes it poorly, and nothing was projected out.", "CoO(CO)2(NO) mixes spins (⟨S²⟩ is 3.01 in ωB97M-V, for 2), so one determinant describes it poorly, and nothing was projected out.", "In ωB97X-D3(BJ) CoO(CO)2(NO) has a singlet form at least 164 kJ/mol lower, in which a new C–O bond has formed, so it may not last.", "A complex mixes spins (⟨S²⟩ is 1.07 in ωB97M-V, for 0), so one determinant describes it poorly, and nothing was projected out.", "The triplet saddle mixes spins (⟨S²⟩ is 2.71 in ωB97M-V, for 2), so one determinant describes it poorly, and nothing was projected out.", "DFT didn't confirm the potential's lowest saddle for a stage of the triplet path, so the one given is from its next, which was up to 39 kJ/mol higher.", "A stage of the triplet path has no saddle in DFT, and its rate takes that stage to be no bottleneck.", "The rate is the triplet path's, which the reactants in their lowest spins can reach only by a change of spin. That crossing wasn't calculated, and can make it far slower."]}, "run_times": ["search over shapes, conformers and spins, with the learned potential OrbMol-v2, 4 runs (2 to 8 atoms): 12 to 28 s each on 4 vCPUs (AMD EPYC, Intel Xeon).", "ωB97X-D3(BJ) relaxations and vibrations, and single points in four functionals, in PySCF, 2 runs (7 to 8 atoms): 917 to 4,826 s each on 16 vCPUs (AMD EPYC, Intel Xeon).", "ωB97X-D3(BJ) relaxations and vibrations, and single points in four functionals, in PySCF, 2 runs (2 to 3 atoms): 9 to 39 s each on 4 vCPUs (AMD EPYC).", "search for a reaction's path, with the learned potential OrbMol-v2, 6 runs (10 atoms): 248 to 602 s each on 16 vCPUs (AMD EPYC, Intel Xeon).", "ωB97X-D3(BJ) saddle search and vibrations, and single points in four functionals, in PySCF, 4 runs (10 atoms): 6,439 to 20,036 s each on 8 vCPUs (AMD EPYC).", "ωB97X-D3(BJ) relaxation of a complex, its vibrations, and single points in four functionals, in PySCF (10 atoms): 2,608 s on 8 vCPUs (AMD EPYC).", "ωB97X-D3(BJ) single points along a path, in PySCF (10 atoms): 1,162 s on 8 vCPUs (AMD EPYC).", "ωB97X-D3(BJ) relaxation of a complex, in PySCF (10 atoms): 2,682 s on 8 vCPUs (AMD EPYC)."]}